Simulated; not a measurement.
{"material": "Fm-3m ZrO₂(111) on Pnma Sn₂S₃(001)", "family": "junctions of semiconductors and insulators", "design": {"substrate": "Sn2S3", "film": "ZrO2 Fm-3m", "fit": 1}, "method": "One abrupt interface between two stoichiometric slabs in vacuum, at 0 K, with the film strained to the substrate. Indices are on the axes of each space group's standard setting. Each crystal was relaxed beforehand in r²SCAN+rVV10 in VASP. The learned potential PET-MAD ranked its faces and endings, and with D3 chose the arrangement, and but for magnetic metals and some other magnets set the film's thinning and inner displacements and each slab's far face, which DFT holds as they are. r²SCAN+rVV10 in our DFT code (PAW, 480 eV, dipole correction) relaxed up to 6 Å on each side of the interface, and the same atoms of each slab alone, for up to three pairs of endings. The values are those of the pair with the highest work of separation less the cost of its two cuts, which is the potential's less what the bare slabs gain in DFT. Band edges are those of the unstrained bulk crystals in HSE06, plus any spin–orbit shift from r²SCAN in VASP, lined up by the atoms' potentials in each slab's middle, and followed to the interface along any field there.", "check_against_measurements": {"summary": "The valence offsets were compared with published measurements on 103 pairs, whatever face was measured, and the conduction offsets on 40, many of them derived from measured gaps. They were 0.91 and 0.93 eV off (root mean square). Half of the valence offsets were within 0.38 eV, but 19 missed by over 1 eV, and the worst by 3.9 eV. Sorted afterwards, those with a face that is said to be made neutral by a partly filled plane, or with a warning of a field, did no better than predicting no change, and those with a gap of over 6 eV were about 1.2 eV off. The work and the dipole are unchecked. About a fifth of the library was added after this comparison: most of its magnets, ordered alloys and semimetals, every crystal of over 24 atoms, and those with Pr, Nd or a noble gas.", "properties": {"valence offset": {"bar": "missed, with a mean error in a change of 0.92 eV, against a bar of 0.35 and 1.76 for predicting no change", "least_change_taken_as_resolved": "0.95 eV"}, "conduction offset": {"bar": "missed, with a mean error in a change of 0.70 eV, against a bar of 0.35 and 1.42 for predicting no change", "least_change_taken_as_resolved": "0.95 eV"}}}, "known_limit": "Our DFT code often warns that a k-mesh, which is shifted off Γ, lacks the crystal's symmetry. For 107 bulk crystals with that warning, the HSE06 gaps were within 0.1 eV of VASP's. Its effect on the slabs is untested.", "warnings": ["Nothing tests how far the two crystals would react in time, or whether this interface could be grown. Other faces, endings or oxygen contents can give very different values."], "substrate": {"formula": "Sn2S3", "space_group": "Pnma", "lattice_lengths_A": [8.954, 3.755, 14.103], "face": "(001)", "cells_in_the_ending": 1, "outer_planes_before_relaxing": "S, Sn at 0.6 Å, S at 1.5 Å, Sn at 2.3 Å", "on_the_relaxed_bare_face": "each element's outermost atom lies at a depth of 0.0 Å for S and 0.7 Å for Sn", "hse06_gap_eV": 1.22, "r2scan_rvv10_gap_without_spin_orbit_coupling_eV": 0.81, "spin_orbit_coupling_included": true, "bare_ionisation_energy_eV": 5.61, "bare_electron_affinity_eV": 4.39}, "film": {"formula": "ZrO2", "space_group": "Fm-3m", "lattice_lengths_A": [5.081, 5.081, 5.081], "face": "(111)", "cells_in_the_ending": 1, "outer_planes_before_relaxing": "O, Zr at 0.7 Å, O at 1.5 Å, O at 2.9 Å", "on_the_relaxed_bare_face": "each element's outermost atom lies at a depth of 0.0 Å for O and 0.9 Å for Zr", "note": "The lattice lengths are the unstrained crystal's, and the bare levels the strained film's.", "hse06_gap_eV": 5.0, "r2scan_rvv10_gap_without_spin_orbit_coupling_eV": 3.89, "spin_orbit_coupling_included": true, "bare_ionisation_energy_eV": 7.96, "bare_electron_affinity_eV": 2.97}, "fit": "6 cells of ZrO₂(111) on 2 of Sn₂S₃(001), with [10-1] along [010], in 67.3 Å² and 206 atoms; the film is strained by +4.5% and −4.1% in the plane and +0.2% along its normal", "values": {"valence_offset_eV": -2.84, "conduction_offset_eV": 0.93, "work_of_separation_J_per_m2": 0.38, "shortest_distance_across_A": 2.4, "interface_dipole_eV": -0.49, "alignment": "straddling (type I), with the lower conduction edge in Sn₂S₃ and the higher valence edge in Sn₂S₃"}, "standard_errors": {}, "definitions": {"valence_offset_eV": "The film's valence edge less the substrate's.", "conduction_offset_eV": "The film's conduction edge less the substrate's.", "work_of_separation_J_per_m2": "The energy to part the interface into two relaxed slabs, with the film still strained.", "shortest_distance_across_A": "The shortest distance between an atom of the substrate and one of the film.", "interface_dipole_eV": "How far joining raises the film's levels against the substrate's, from where a common vacuum level puts them."}, "search": ["the learned potential PET-MAD, with D3's dispersion, relaxed 32 placings, and has a work of separation of 0.43 J/m² for this one", "Sn₂S₃ ends, before relaxing and in one cell of its face, in S, Sn at 0.6 Å, S at 1.5 Å, Sn at 2.3 Å", "ZrO₂ ends, before relaxing and in one cell of its face, in O, Zr at 0.7 Å, O at 1.5 Å, O at 2.9 Å"], "other_endings": [], "bonding": "shortest distance across 2.40 Å (O–Sn, the film's atom first); contacts within 1.17 times their covalent radii and 0.7 Å of both atoms' shortest: O–Sn 1.5 per nm² at 2.40 Å, Zr–S 3.0 per nm² at 2.94 Å", "structure": {"cell_A": [[3.755, 0.0, 0.0], [0.0, 17.909, 0.0], [0.0, 0.0, 61.44]], "symbols": "S Sn S Sn S S Sn S Sn S S Sn S Sn S S Sn S Sn S S Sn S Sn S S Sn S Sn S S Sn S Sn S S Sn S Sn S S Sn S Sn S S Sn S Sn S S Sn S Sn S S Sn S Sn S S Sn S Sn S S Sn S Sn S S Sn S Sn S S Sn S Sn S O Zr O O Zr O O Zr O O Zr O O Zr O O Zr O O Zr O O Zr O O Zr O O Zr O O Zr O O Zr O O Zr O O Zr O O Zr O O Zr O O Zr O O Zr O O Zr O O Zr O O Zr O O Zr O O Zr O O Zr O O Zr O O Zr O O Zr O O Zr O O Zr O O Zr O O Zr O O Zr O O Zr O O Zr O O Zr O O Zr O O Zr O O Zr O O Zr O O Zr O O Zr O O Zr O", "substrate_atoms": 80, "positions_from_the_learned_potential_A": [[2.81, 7.04, 6.56], [0.94, 8.74, 7.28], [0.93, 4.22, 8.03], [2.81, 5.85, 8.77], [2.81, 1.44, 9.55], [0.94, 7.45, 9.57], [0.94, 3.03, 10.3], [2.82, 4.66, 11.06], [2.82, 0.17, 11.94], [0.94, 1.92, 12.56], [0.94, 6.39, 13.63], [2.82, 4.65, 14.25], [2.82, 0.18, 15.12], [0.94, 7.49, 15.89], [0.94, 3.02, 16.56], [2.82, 5.93, 16.67], [2.82, 1.46, 17.35], [0.94, 8.78, 18.12], [0.94, 4.31, 18.99], [2.82, 2.56, 19.61], [2.82, 7.04, 20.68], [0.94, 8.78, 21.3], [0.94, 4.3, 22.17], [2.82, 5.94, 22.94], [2.82, 1.45, 23.62], [0.94, 7.5, 23.72], [0.94, 3.01, 24.4], [2.82, 4.65, 25.17], [2.82, 0.17, 26.04], [0.94, 1.92, 26.66], [0.94, 6.39, 27.73], [2.82, 4.65, 28.35], [2.75, 0.16, 29.18], [0.97, 7.51, 29.99], [0.8, 3.0, 30.63], [2.81, 5.94, 30.74], [2.68, 1.45, 31.4], [1.03, 8.79, 32.22], [0.73, 4.45, 33.16], [2.64, 2.69, 33.62], [2.81, 16.0, 6.56], [0.94, 17.69, 7.28], [0.93, 13.17, 8.03], [2.81, 14.8, 8.77], [2.81, 10.4, 9.55], [0.94, 16.4, 9.57], [0.94, 11.98, 10.3], [2.82, 13.62, 11.06], [2.82, 9.12, 11.94], [0.94, 10.87, 12.56], [0.94, 15.35, 13.63], [2.82, 13.6, 14.25], [2.82, 9.13, 15.12], [0.94, 16.44, 15.89], [0.94, 11.98, 16.56], [2.82, 14.89, 16.67], [2.82, 10.42, 17.35], [0.94, 17.73, 18.12], [0.94, 13.26, 18.99], [2.82, 11.51, 19.61], [2.82, 15.99, 20.68], [0.94, 17.74, 21.3], [0.94, 13.25, 22.17], [2.82, 14.9, 22.94], [2.82, 10.41, 23.62], [0.94, 16.45, 23.72], [0.94, 11.97, 24.4], [2.82, 13.61, 25.17], [2.82, 9.12, 26.04], [0.94, 10.87, 26.66], [0.94, 15.35, 27.73], [2.82, 13.6, 28.35], [2.88, 9.12, 29.18], [0.91, 16.46, 29.99], [1.07, 11.95, 30.63], [2.82, 14.9, 30.74], [2.95, 10.41, 31.4], [0.84, 17.74, 32.22], [1.15, 13.41, 33.16], [2.99, 11.65, 33.62], [1.88, 10.48, 54.88], [1.87, 8.59, 54.06], [3.75, 9.49, 53.32], [1.87, 8.64, 51.92], [3.74, 9.61, 51.17], [1.87, 10.6, 50.43], [3.75, 9.73, 48.97], [1.87, 10.7, 48.23], [1.87, 8.69, 47.49], [1.87, 10.73, 46.03], [1.87, 8.71, 45.29], [3.75, 9.68, 44.55], [1.87, 8.74, 43.09], [3.75, 9.71, 42.35], [1.87, 10.68, 41.61], [0.05, 9.78, 40.18], [1.91, 10.81, 39.45], [1.99, 8.9, 38.59], [2.0, 11.1, 37.09], [1.99, 8.85, 36.5], [0.16, 9.78, 35.83], [3.75, 13.46, 54.88], [3.74, 11.58, 54.06], [1.87, 12.48, 53.32], [3.75, 11.62, 51.92], [1.86, 12.6, 51.17], [3.75, 13.59, 50.43], [1.87, 12.72, 48.97], [3.75, 13.69, 48.23], [3.75, 11.67, 47.49], [3.75, 13.71, 46.03], [3.75, 11.7, 45.29], [1.87, 12.67, 44.55], [3.75, 11.72, 43.09], [1.87, 12.69, 42.35], [3.75, 13.66, 41.61], [1.9, 12.78, 40.16], [3.7, 13.75, 39.4], [0.09, 11.72, 38.67], [3.58, 13.8, 37.26], [0.19, 11.79, 36.44], [1.43, 13.2, 35.43], [1.88, 16.45, 54.88], [1.87, 14.56, 54.06], [3.75, 15.46, 53.32], [1.87, 14.61, 51.92], [3.74, 15.58, 51.17], [1.87, 16.57, 50.43], [3.75, 15.7, 48.97], [1.87, 16.67, 48.23], [1.87, 14.66, 47.49], [1.87, 16.7, 46.03], [1.87, 14.68, 45.29], [3.75, 15.65, 44.55], [1.87, 14.71, 43.09], [3.75, 15.68, 42.35], [1.87, 16.65, 41.61], [3.71, 15.82, 40.1], [1.84, 16.76, 39.43], [1.8, 14.71, 38.71], [1.7, 16.79, 37.32], [1.87, 14.86, 36.58], [3.54, 15.91, 35.72], [3.75, 1.52, 54.88], [3.74, 17.54, 54.06], [1.87, 0.54, 53.32], [3.75, 17.59, 51.92], [1.86, 0.66, 51.17], [3.75, 1.65, 50.43], [1.87, 0.78, 48.97], [3.75, 1.75, 48.23], [3.75, 17.64, 47.49], [3.75, 1.77, 46.03], [3.75, 17.67, 45.29], [1.87, 0.73, 44.55], [3.75, 17.69, 43.09], [1.87, 0.75, 42.35], [3.75, 1.72, 41.61], [1.81, 0.82, 40.18], [3.7, 1.85, 39.45], [3.63, 17.86, 38.59], [3.62, 2.15, 37.09], [3.62, 17.8, 36.5], [1.7, 0.82, 35.83], [1.88, 4.51, 54.88], [1.87, 2.62, 54.06], [3.75, 3.52, 53.32], [1.87, 2.67, 51.92], [3.74, 3.64, 51.17], [1.87, 4.63, 50.43], [3.75, 3.76, 48.97], [1.87, 4.73, 48.23], [1.87, 2.72, 47.49], [1.87, 4.76, 46.03], [1.87, 2.74, 45.29], [3.75, 3.71, 44.55], [1.87, 2.77, 43.09], [3.75, 3.74, 42.35], [1.87, 4.71, 41.61], [3.72, 3.83, 40.16], [1.9, 4.79, 39.4], [1.77, 2.76, 38.67], [2.04, 4.84, 37.27], [1.67, 2.84, 36.44], [0.44, 4.26, 35.43], [3.75, 7.49, 54.88], [3.74, 5.61, 54.06], [1.87, 6.51, 53.32], [3.75, 5.65, 51.92], [1.86, 6.63, 51.17], [3.75, 7.62, 50.43], [1.87, 6.75, 48.97], [3.75, 7.72, 48.23], [3.75, 5.7, 47.49], [3.75, 7.74, 46.03], [3.75, 5.73, 45.29], [1.87, 6.7, 44.55], [3.75, 5.75, 43.09], [1.87, 6.72, 42.35], [3.75, 7.69, 41.61], [1.91, 6.86, 40.1], [0.02, 7.8, 39.43], [0.06, 5.76, 38.7], [0.16, 7.84, 37.32], [3.75, 5.91, 36.58], [2.07, 6.96, 35.73]], "relaxed_positions_A": [[2.81, 7.04, 6.56], [0.94, 8.74, 7.28], [0.93, 4.22, 8.03], [2.81, 5.85, 8.77], [2.81, 1.44, 9.55], [0.94, 7.45, 9.57], [0.94, 3.03, 10.3], [2.82, 4.66, 11.06], [2.82, 0.17, 11.94], [0.94, 1.92, 12.56], [0.94, 6.39, 13.63], [2.82, 4.65, 14.25], [2.82, 0.18, 15.12], [0.94, 7.49, 15.89], [0.94, 3.02, 16.56], [2.82, 5.93, 16.67], [2.82, 1.46, 17.35], [0.94, 8.78, 18.12], [0.94, 4.31, 18.99], [2.82, 2.56, 19.61], [2.82, 7.04, 20.68], [0.94, 8.78, 21.3], [0.94, 4.3, 22.17], [2.82, 5.94, 22.94], [2.82, 1.45, 23.62], [0.94, 7.5, 23.72], [0.94, 3.01, 24.4], [2.82, 4.65, 25.17], [2.82, 0.17, 26.04], [0.94, 1.92, 26.66], [0.94, 6.39, 27.73], [2.82, 4.65, 28.35], [2.76, 0.17, 29.22], [0.97, 7.5, 29.99], [0.81, 2.99, 30.7], [2.82, 5.93, 30.76], [2.68, 1.42, 31.46], [1.04, 8.76, 32.26], [0.74, 4.43, 33.12], [2.65, 2.68, 33.69], [2.81, 16.0, 6.56], [0.94, 17.69, 7.28], [0.93, 13.17, 8.03], [2.81, 14.8, 8.77], [2.81, 10.4, 9.55], [0.94, 16.4, 9.57], [0.94, 11.98, 10.3], [2.82, 13.62, 11.06], [2.82, 9.12, 11.94], [0.94, 10.87, 12.56], [0.94, 15.35, 13.63], [2.82, 13.6, 14.25], [2.82, 9.13, 15.12], [0.94, 16.44, 15.89], [0.94, 11.98, 16.56], [2.82, 14.89, 16.67], [2.82, 10.42, 17.35], [0.94, 17.73, 18.12], [0.94, 13.26, 18.99], [2.82, 11.51, 19.61], [2.82, 15.99, 20.68], [0.94, 17.74, 21.3], [0.94, 13.25, 22.17], [2.82, 14.9, 22.94], [2.82, 10.41, 23.62], [0.94, 16.45, 23.72], [0.94, 11.97, 24.4], [2.82, 13.61, 25.17], [2.82, 9.12, 26.04], [0.94, 10.87, 26.66], [0.94, 15.35, 27.73], [2.82, 13.6, 28.35], [2.87, 9.13, 29.22], [0.9, 16.45, 29.99], [1.07, 11.94, 30.71], [2.81, 14.89, 30.76], [2.94, 10.38, 31.46], [0.84, 17.71, 32.26], [1.13, 13.39, 33.12], [2.98, 11.64, 33.69], [1.88, 10.47, 54.91], [1.87, 8.58, 54.1], [3.75, 9.48, 53.35], [1.87, 8.63, 51.95], [3.74, 9.61, 51.2], [1.87, 10.59, 50.47], [3.75, 9.72, 49.01], [1.87, 10.69, 48.27], [1.87, 8.68, 47.53], [1.87, 10.72, 46.07], [1.87, 8.7, 45.33], [3.75, 9.68, 44.59], [1.87, 8.73, 43.13], [3.75, 9.7, 42.39], [1.87, 10.67, 41.65], [0.05, 9.78, 40.22], [1.92, 10.81, 39.46], [1.98, 8.9, 38.63], [2.0, 11.1, 37.14], [1.99, 8.86, 36.54], [0.16, 9.78, 35.88], [3.76, 13.46, 54.91], [3.75, 11.57, 54.1], [1.87, 12.47, 53.35], [3.75, 11.61, 51.95], [1.87, 12.59, 51.2], [3.75, 13.58, 50.47], [1.87, 12.71, 49.01], [3.75, 13.68, 48.27], [3.75, 11.66, 47.53], [3.75, 13.7, 46.07], [3.75, 11.69, 45.33], [1.87, 12.66, 44.59], [3.75, 11.71, 43.13], [1.87, 12.68, 42.39], [3.75, 13.65, 41.65], [1.9, 12.78, 40.2], [3.7, 13.75, 39.43], [0.08, 11.72, 38.71], [3.58, 13.81, 37.31], [0.19, 11.8, 36.46], [1.44, 13.2, 35.5], [1.88, 16.44, 54.91], [1.87, 14.55, 54.1], [3.75, 15.45, 53.35], [1.87, 14.6, 51.95], [3.74, 15.58, 51.2], [1.87, 16.56, 50.47], [3.75, 15.69, 49.01], [1.87, 16.66, 48.27], [1.87, 14.65, 47.53], [1.87, 16.69, 46.07], [1.87, 14.67, 45.33], [3.75, 15.64, 44.59], [1.87, 14.7, 43.13], [3.75, 15.67, 42.39], [1.87, 16.64, 41.65], [3.7, 15.82, 40.14], [1.82, 16.77, 39.45], [1.8, 14.72, 38.74], [1.71, 16.8, 37.36], [1.86, 14.86, 36.6], [3.55, 15.91, 35.78], [3.76, 1.52, 54.91], [3.75, 17.54, 54.1], [1.87, 0.53, 53.35], [3.75, 17.58, 51.95], [1.87, 0.65, 51.2], [3.75, 1.64, 50.47], [1.87, 0.77, 49.01], [3.75, 1.74, 48.27], [3.75, 17.63, 47.53], [3.75, 1.76, 46.07], [3.75, 17.66, 45.33], [1.87, 0.72, 44.59], [3.75, 17.68, 43.13], [1.87, 0.74, 42.39], [3.75, 1.72, 41.65], [1.81, 0.82, 40.22], [3.7, 1.86, 39.46], [3.64, 17.85, 38.63], [3.62, 2.14, 37.14], [3.62, 17.81, 36.54], [1.7, 0.82, 35.88], [1.88, 4.5, 54.91], [1.87, 2.61, 54.1], [3.75, 3.51, 53.35], [1.87, 2.66, 51.95], [3.74, 3.64, 51.2], [1.87, 4.63, 50.47], [3.75, 3.75, 49.01], [1.87, 4.72, 48.27], [1.87, 2.71, 47.53], [1.87, 4.75, 46.07], [1.87, 2.73, 45.33], [3.75, 3.71, 44.59], [1.87, 2.76, 43.13], [3.75, 3.73, 42.39], [1.87, 4.7, 41.65], [3.72, 3.83, 40.2], [1.91, 4.8, 39.43], [1.78, 2.76, 38.71], [2.04, 4.85, 37.31], [1.68, 2.85, 36.46], [0.43, 4.25, 35.49], [3.76, 7.49, 54.91], [3.75, 5.6, 54.1], [1.87, 6.5, 53.35], [3.75, 5.65, 51.95], [1.87, 6.62, 51.2], [3.75, 7.61, 50.47], [1.87, 6.74, 49.01], [3.75, 7.71, 48.27], [3.75, 5.7, 47.53], [3.75, 7.73, 46.07], [3.75, 5.72, 45.33], [1.87, 6.69, 44.59], [3.75, 5.74, 43.13], [1.87, 6.71, 42.39], [3.75, 7.69, 41.65], [1.92, 6.87, 40.14], [0.04, 7.81, 39.46], [0.06, 5.77, 38.74], [0.15, 7.85, 37.36], [3.76, 5.91, 36.6], [2.06, 6.96, 35.78]], "largest_force_eV_per_A": 0.056}, "run_times": ["structure search with the learned potential PET-MAD and D3 (206 atoms): 923 s on 16 vCPUs (AMD EPYC).", "r²SCAN+rVV10 potentials and edges of a bulk crystal in our DFT code, 2 runs (3 to 20 atoms): 3 to 20 s each on 16 vCPUs (AMD EPYC).", "HSE06 band edges of a bulk crystal in our DFT code (20 atoms): 7 s on 60 vCPUs (AMD EPYC).", "HSE06 band edges of a bulk crystal in our DFT code (3 atoms): 7 s on 16 vCPUs (Intel Xeon).", "r²SCAN+rVV10 relaxation of a slab in our DFT code, 3 runs (80 to 206 atoms): 103 to 1,453 s each on 16 vCPUs (Intel Xeon).", "r²SCAN+rVV10 single point of a slab in our DFT code, 3 runs (80 to 206 atoms): 68 to 385 s each on 16 vCPUs (Intel Xeon)."]}